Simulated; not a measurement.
{"material": "I4/mmm SnF₄(001) on P6₃mc CdS(10-10)", "family": "junctions of semiconductors and insulators", "design": {"substrate": "CdS", "film": "SnF4", "fit": 1}, "method": "One abrupt interface between two stoichiometric slabs in vacuum, at 0 K, with the film strained to the substrate. Each crystal was relaxed beforehand in r²SCAN+rVV10 in VASP. The learned potential PET-MAD ranked its faces and endings, and with D3 chose the arrangement, and but for a ferromagnet set the film's thinning and inner displacements and each slab's far face, which DFT holds as they are. r²SCAN+rVV10 in our DFT code (PAW, 480 eV, dipole correction) relaxed up to 6 Å on each side of the interface, and the same atoms of each slab alone, for up to three pairs of endings. The values are those of the pair with the highest work of separation less what its two cuts cost in the potential. Band edges are those of the unstrained bulk crystals in HSE06, plus any spin–orbit shift from r²SCAN in VASP, lined up by the atoms' potentials in each slab's middle, and followed to the interface along any field there.", "check_against_measurements": {"summary": "The valence offsets were compared with published measurements on 103 pairs, whatever face was measured, and the conduction offsets on 40, many of them derived from measured gaps. They were 0.91 and 0.93 eV off (root mean square). Half of the valence offsets were within 0.38 eV, but 19 missed by over 1 eV, and the worst by 3.9 eV. Sorted afterwards, those with a face that is said to be made neutral by a partly filled plane, or with a warning of a field, did no better than predicting no change, and those with a gap of over 6 eV were about 1.2 eV off. The work and the dipole are unchecked. About a fifth of the library was added after this comparison: most of its magnets, ordered alloys and semimetals, every crystal of over 24 atoms, and those with Pr, Nd or a noble gas.", "properties": {"valence offset": {"bar": "missed, with a mean error in a change of 0.92 eV, against a bar of 0.35 and 1.76 for predicting no change", "least_change_taken_as_resolved": "0.95 eV"}, "conduction offset": {"bar": "missed, with a mean error in a change of 0.70 eV, against a bar of 0.35 and 1.42 for predicting no change", "least_change_taken_as_resolved": "0.95 eV"}}}, "known_limit": "Our DFT code often warns that a k-mesh, which is shifted off Γ, lacks the crystal's symmetry. For 107 bulk crystals with that warning, the HSE06 gaps were within 0.1 eV of VASP's. Its effect on the slabs is untested.", "warnings": ["Nothing tests whether the two crystals would react, or whether this interface could be grown. Other faces, endings or oxygen contents can give very different values."], "caution": "Some of these results are doubtful; see the notes after them.", "substrate": {"formula": "CdS", "space_group": "P6_3mc", "lattice_lengths_A": [4.149, 4.149, 6.761], "face": "(10-10)", "cells_in_the_ending": 1, "outer_planes_before_relaxing": "CdS, CdS at 1.2 Å", "hse06_gap_eV": 2.19, "spin_orbit_coupling_included": true, "bare_ionisation_energy_eV": 6.74, "bare_electron_affinity_eV": 4.55}, "film": {"formula": "SnF4", "space_group": "I4/mmm", "lattice_lengths_A": [4.065, 4.065, 7.606], "face": "(001)", "cells_in_the_ending": 1, "outer_planes_before_relaxing": "F, SnF₂ at 1.9 Å", "hse06_gap_eV": 5.54, "spin_orbit_coupling_included": true, "bare_ionisation_energy_eV": 12.41, "bare_electron_affinity_eV": 6.87}, "fit": "5 cells of SnF₄(001) on 3 of CdS(10-10), with [100] along [1-210], in 84.2 Å² and 197 atoms; the film is strained by +2.1% and −0.2% in the plane and +0.1% along its normal", "values": {"valence_offset_eV": -4.93, "conduction_offset_eV": -1.57, "work_of_separation_J_per_m2": 0.24, "shortest_distance_across_A": 2.9, "interface_dipole_eV": 0.75, "alignment": "staggered (type II), with the lower conduction edge in SnF₄ and the higher valence edge in CdS"}, "standard_errors": {"valence_offset_eV": 0.2, "conduction_offset_eV": 0.2}, "definitions": {"valence_offset_eV": "The film's valence edge less the substrate's.", "conduction_offset_eV": "The film's conduction edge less the substrate's.", "work_of_separation_J_per_m2": "The energy to part the interface into two relaxed slabs, with the film still strained.", "shortest_distance_across_A": "The shortest distance between an atom of the substrate and one of the film.", "interface_dipole_eV": "How far joining raises the film's levels against the substrate's, from where a common vacuum level puts them.", "standard_errors": "Rough allowances for tied endings, a field in a slab or charge in r²SCAN's bands. They aren't statistical, and leave out the method's own error."}, "search": ["the learned potential PET-MAD, with D3's dispersion, relaxed 32 placings, and has a work of separation of 0.34 J/m² for this one", "CdS ends, before relaxing and in one cell of its face, in CdS, CdS at 1.2 Å", "SnF₄ ends, before relaxing and in one cell of its face, in F, SnF₂ at 1.9 Å"], "other_endings": [], "bonding": "shortest distance across 2.90 Å (F–Cd, the film's atom first); contacts within 1.17 times their covalent radii and 0.7 Å of both atoms' shortest: none", "structure": {"cell_A": [[4.149, 0.0, 0.0], [0.0, 20.282, 0.0], [0.0, 0.0, 53.76]], "symbols": "Cd S Cd S Cd S Cd S Cd S Cd S Cd S Cd S Cd S Cd S Cd S Cd S Cd S Cd S Cd S Cd S Cd S Cd S Cd S Cd S Cd S Cd S Cd S Cd S Cd S Cd S Cd S Cd S Cd S Cd S Cd S Cd S Cd S Cd S Cd S Cd S F Sn F F F F Sn F F F F Sn F F F F Sn F F F F Sn F F F F Sn F F F F Sn F F F F Sn F F F F Sn F F F F Sn F F F F Sn F F F F Sn F F F F Sn F F F F Sn F F F F Sn F F F F Sn F F F F Sn F F F F Sn F F F F Sn F F F F Sn F F F F Sn F F F F Sn F F F F Sn F F F F Sn F F F F Sn F F F", "substrate_atoms": 72, "positions_from_the_learned_potential_A": [[2.08, 19.83, 7.47], [2.07, 4.02, 6.72], [0.0, 3.36, 7.96], [0.0, 0.77, 8.11], [0.0, 20.23, 10.53], [0.0, 4.18, 10.43], [2.07, 3.38, 11.65], [2.07, 0.84, 11.65], [2.07, 0.0, 14.05], [2.07, 4.22, 14.05], [0.0, 3.38, 15.25], [0.0, 0.84, 15.25], [4.15, 0.0, 17.64], [4.15, 4.22, 17.64], [2.07, 3.38, 18.84], [2.07, 0.84, 18.84], [2.07, 0.0, 21.23], [2.07, 4.22, 21.23], [4.15, 3.33, 22.42], [4.14, 0.78, 22.49], [4.08, 20.28, 25.03], [0.0, 4.23, 24.79], [2.09, 3.05, 25.61], [2.0, 0.72, 26.21], [2.08, 6.3, 7.47], [2.07, 10.78, 6.72], [0.0, 10.13, 7.96], [0.0, 7.54, 8.11], [0.0, 6.71, 10.53], [0.0, 10.94, 10.43], [2.07, 10.14, 11.65], [2.07, 7.6, 11.65], [2.07, 6.76, 14.05], [2.07, 10.98, 14.05], [0.0, 10.14, 15.25], [0.0, 7.6, 15.25], [4.15, 6.76, 17.64], [4.15, 10.98, 17.64], [2.07, 10.14, 18.84], [2.07, 7.6, 18.84], [2.07, 6.76, 21.23], [2.07, 10.98, 21.23], [0.0, 10.05, 22.34], [4.14, 7.54, 22.42], [4.08, 6.82, 24.94], [0.04, 11.0, 24.66], [2.13, 9.91, 25.49], [2.01, 7.59, 26.04], [2.08, 13.07, 7.47], [2.07, 17.54, 6.72], [0.0, 16.89, 7.96], [0.0, 14.3, 8.11], [0.0, 13.47, 10.53], [0.0, 17.7, 10.43], [2.07, 16.9, 11.65], [2.07, 14.36, 11.65], [2.07, 13.52, 14.05], [2.07, 17.74, 14.05], [0.0, 16.9, 15.25], [0.0, 14.36, 15.25], [4.15, 13.52, 17.64], [4.15, 17.74, 17.64], [2.07, 16.9, 18.84], [2.07, 14.36, 18.84], [2.07, 13.52, 21.23], [2.07, 17.74, 21.23], [0.0, 16.92, 22.43], [4.14, 14.37, 22.39], [4.08, 13.55, 24.83], [4.14, 17.68, 24.84], [2.07, 16.47, 25.61], [2.01, 14.09, 26.07], [3.87, 6.9, 47.04], [3.88, 6.89, 45.16], [3.88, 4.87, 45.17], [1.81, 6.9, 45.18], [3.88, 2.84, 43.28], [1.8, 4.87, 43.14], [1.81, 4.87, 41.25], [1.81, 6.9, 41.25], [3.88, 4.87, 41.25], [1.81, 4.87, 39.35], [3.88, 6.9, 39.34], [3.88, 6.9, 37.44], [3.88, 4.87, 37.44], [1.81, 6.9, 37.44], [3.88, 2.84, 35.55], [1.81, 4.87, 35.54], [1.81, 4.87, 33.64], [1.81, 6.9, 33.64], [3.88, 4.87, 33.64], [1.81, 4.86, 31.74], [3.91, 6.96, 31.75], [3.95, 6.87, 29.87], [3.89, 4.83, 29.95], [1.88, 6.91, 29.8], [3.87, 3.1, 27.88], [3.87, 2.84, 47.04], [3.88, 2.84, 45.16], [3.88, 0.81, 45.17], [1.81, 2.84, 45.18], [3.88, 19.07, 43.28], [1.8, 0.81, 43.14], [1.81, 0.81, 41.25], [1.81, 2.84, 41.25], [3.88, 0.81, 41.25], [1.81, 0.81, 39.35], [3.88, 2.84, 39.34], [3.88, 2.84, 37.44], [3.88, 0.81, 37.44], [1.81, 2.84, 37.44], [3.88, 19.07, 35.55], [1.81, 0.81, 35.54], [1.81, 0.81, 33.64], [1.81, 2.84, 33.64], [3.88, 0.81, 33.64], [1.8, 0.82, 31.73], [3.87, 2.69, 31.64], [3.88, 2.82, 29.76], [3.89, 0.81, 29.46], [1.81, 2.8, 29.63], [3.9, 18.75, 27.89], [3.87, 19.07, 47.04], [3.88, 19.06, 45.16], [3.88, 17.04, 45.17], [1.81, 19.06, 45.18], [3.88, 15.01, 43.28], [1.8, 17.04, 43.14], [1.81, 17.04, 41.25], [1.81, 19.07, 41.25], [3.88, 17.04, 41.25], [1.81, 17.04, 39.35], [3.88, 19.07, 39.34], [3.88, 19.07, 37.44], [3.88, 17.04, 37.44], [1.81, 19.07, 37.44], [3.88, 15.01, 35.55], [1.81, 17.04, 35.54], [1.81, 17.04, 33.64], [1.81, 19.07, 33.64], [3.88, 17.04, 33.64], [1.81, 17.04, 31.74], [3.89, 19.23, 31.63], [3.9, 19.07, 29.75], [3.89, 17.06, 30.01], [1.82, 19.09, 29.66], [3.97, 15.42, 27.96], [3.87, 15.01, 47.04], [3.88, 15.01, 45.16], [3.88, 12.98, 45.17], [1.81, 15.01, 45.18], [3.88, 10.95, 43.28], [1.8, 12.98, 43.14], [1.81, 12.98, 41.25], [1.81, 15.01, 41.25], [3.88, 12.98, 41.25], [1.81, 12.98, 39.35], [3.88, 15.01, 39.34], [3.88, 15.01, 37.44], [3.88, 12.98, 37.44], [1.81, 15.01, 37.44], [3.88, 10.95, 35.55], [1.81, 12.98, 35.54], [1.81, 12.98, 33.64], [1.81, 15.01, 33.64], [3.88, 12.98, 33.64], [1.82, 12.96, 31.73], [3.9, 14.87, 31.68], [3.94, 15.03, 29.81], [3.9, 13.0, 29.49], [1.87, 14.98, 29.73], [3.8, 10.86, 27.78], [3.87, 10.96, 47.04], [3.88, 10.95, 45.16], [3.88, 8.92, 45.17], [1.81, 10.95, 45.18], [3.88, 6.9, 43.28], [1.8, 8.93, 43.14], [1.81, 8.93, 41.25], [1.81, 10.95, 41.25], [3.88, 8.93, 41.25], [1.81, 8.93, 39.35], [3.88, 10.95, 39.34], [3.88, 10.95, 37.44], [3.88, 8.93, 37.44], [1.81, 10.95, 37.44], [3.88, 6.9, 35.55], [1.81, 8.93, 35.54], [1.81, 8.93, 33.64], [1.81, 10.95, 33.64], [3.88, 8.93, 33.64], [1.81, 8.97, 31.73], [3.86, 11.0, 31.56], [3.85, 10.96, 29.68], [3.91, 8.91, 29.63], [1.77, 10.97, 29.57], [4.01, 6.6, 28.01]], "relaxed_positions_A": [[2.08, 19.83, 7.47], [2.07, 4.02, 6.72], [0.0, 3.36, 7.96], [0.0, 0.77, 8.11], [0.0, 20.23, 10.53], [0.0, 4.18, 10.43], [2.07, 3.38, 11.65], [2.07, 0.84, 11.65], [2.07, 0.0, 14.05], [2.07, 4.22, 14.05], [0.0, 3.38, 15.25], [0.0, 0.84, 15.25], [4.15, 0.0, 17.64], [4.15, 4.22, 17.64], [2.07, 3.38, 18.84], [2.07, 0.84, 18.84], [2.07, 0.0, 21.23], [2.07, 4.22, 21.23], [4.15, 3.34, 22.4], [4.14, 0.79, 22.51], [4.08, 20.28, 25.02], [0.0, 4.24, 24.8], [2.08, 3.05, 25.59], [2.0, 0.71, 26.26], [2.08, 6.3, 7.47], [2.07, 10.78, 6.72], [0.0, 10.13, 7.96], [0.0, 7.54, 8.11], [0.0, 6.71, 10.53], [0.0, 10.94, 10.43], [2.07, 10.14, 11.65], [2.07, 7.6, 11.65], [2.07, 6.76, 14.05], [2.07, 10.98, 14.05], [0.0, 10.14, 15.25], [0.0, 7.6, 15.25], [4.15, 6.76, 17.64], [4.15, 10.98, 17.64], [2.07, 10.14, 18.84], [2.07, 7.6, 18.84], [2.07, 6.76, 21.23], [2.07, 10.98, 21.23], [0.0, 10.06, 22.31], [4.15, 7.55, 22.44], [4.08, 6.83, 24.94], [0.04, 11.01, 24.66], [2.13, 9.93, 25.47], [2.01, 7.6, 26.1], [2.08, 13.07, 7.47], [2.07, 17.54, 6.72], [0.0, 16.89, 7.96], [0.0, 14.3, 8.11], [0.0, 13.47, 10.53], [0.0, 17.7, 10.43], [2.07, 16.9, 11.65], [2.07, 14.36, 11.65], [2.07, 13.52, 14.05], [2.07, 17.74, 14.05], [0.0, 16.9, 15.25], [0.0, 14.36, 15.25], [4.15, 13.52, 17.64], [4.15, 17.74, 17.64], [2.07, 16.9, 18.84], [2.07, 14.36, 18.84], [2.07, 13.52, 21.23], [2.07, 17.74, 21.23], [-0.0, 16.92, 22.41], [4.15, 14.37, 22.41], [4.08, 13.56, 24.84], [4.13, 17.68, 24.84], [2.06, 16.47, 25.59], [2.01, 14.1, 26.13], [3.89, 6.89, 46.98], [3.9, 6.89, 45.1], [3.9, 4.86, 45.11], [1.82, 6.89, 45.12], [3.9, 2.83, 43.22], [1.82, 4.86, 43.08], [1.83, 4.86, 41.19], [1.83, 6.89, 41.19], [3.9, 4.86, 41.19], [1.83, 4.86, 39.29], [3.9, 6.89, 39.28], [3.9, 6.89, 37.38], [3.9, 4.86, 37.38], [1.83, 6.89, 37.38], [3.9, 2.83, 35.49], [1.83, 4.86, 35.48], [1.83, 4.86, 33.58], [1.83, 6.89, 33.58], [3.9, 4.86, 33.58], [1.83, 4.85, 31.69], [3.93, 6.97, 31.7], [3.95, 6.86, 29.82], [3.9, 4.82, 29.98], [1.88, 6.91, 29.79], [3.88, 3.11, 27.86], [3.89, 2.84, 46.98], [3.9, 2.83, 45.1], [3.9, 0.8, 45.11], [1.82, 2.83, 45.12], [3.9, 19.06, 43.22], [1.82, 0.81, 43.08], [1.83, 0.81, 41.19], [1.83, 2.83, 41.19], [3.9, 0.81, 41.19], [1.83, 0.81, 39.29], [3.9, 2.83, 39.28], [3.9, 2.83, 37.38], [3.9, 0.81, 37.38], [1.83, 2.83, 37.38], [3.9, 19.06, 35.49], [1.83, 0.81, 35.48], [1.83, 0.81, 33.58], [1.83, 2.83, 33.58], [3.9, 0.81, 33.58], [1.83, 0.81, 31.69], [3.89, 2.68, 31.61], [3.89, 2.82, 29.73], [3.91, 0.8, 29.49], [1.81, 2.81, 29.67], [3.92, 18.73, 27.87], [3.89, 19.06, 46.98], [3.9, 19.06, 45.1], [3.9, 17.03, 45.11], [1.82, 19.06, 45.12], [3.9, 15.0, 43.22], [1.82, 17.03, 43.08], [1.83, 17.03, 41.19], [1.83, 19.06, 41.19], [3.9, 17.03, 41.19], [1.83, 17.03, 39.29], [3.9, 19.06, 39.28], [3.9, 19.06, 37.38], [3.9, 17.03, 37.38], [1.83, 19.06, 37.38], [3.9, 15.0, 35.49], [1.83, 17.03, 35.48], [1.83, 17.03, 33.58], [1.83, 19.06, 33.58], [3.9, 17.03, 33.58], [1.83, 17.03, 31.69], [3.9, 19.21, 31.61], [3.91, 19.06, 29.73], [3.9, 17.05, 30.01], [1.83, 19.08, 29.68], [3.99, 15.47, 27.92], [3.89, 15.0, 46.98], [3.9, 15.0, 45.1], [3.9, 12.97, 45.11], [1.82, 15.0, 45.12], [3.9, 10.95, 43.22], [1.82, 12.97, 43.08], [1.83, 12.98, 41.19], [1.83, 15.0, 41.19], [3.9, 12.97, 41.19], [1.83, 12.97, 39.29], [3.9, 15.0, 39.28], [3.9, 15.0, 37.38], [3.9, 12.97, 37.38], [1.83, 15.0, 37.38], [3.9, 10.95, 35.49], [1.83, 12.97, 35.48], [1.83, 12.98, 33.58], [1.83, 15.0, 33.58], [3.9, 12.97, 33.58], [1.83, 12.95, 31.69], [3.93, 14.87, 31.64], [3.94, 15.03, 29.75], [3.9, 13.0, 29.49], [1.86, 14.98, 29.71], [3.82, 10.86, 27.75], [3.89, 10.95, 46.98], [3.9, 10.94, 45.1], [3.9, 8.92, 45.11], [1.82, 10.94, 45.12], [3.9, 6.89, 43.22], [1.82, 8.92, 43.08], [1.83, 8.92, 41.19], [1.83, 10.95, 41.19], [3.9, 8.92, 41.19], [1.83, 8.92, 39.29], [3.9, 10.95, 39.28], [3.9, 10.95, 37.38], [3.9, 8.92, 37.38], [1.83, 10.95, 37.38], [3.9, 6.89, 35.49], [1.83, 8.92, 35.48], [1.83, 8.92, 33.58], [1.83, 10.95, 33.58], [3.9, 8.92, 33.58], [1.83, 8.96, 31.69], [3.88, 10.98, 31.52], [3.86, 10.95, 29.64], [3.92, 8.9, 29.62], [1.79, 10.96, 29.58], [4.02, 6.52, 27.98]], "largest_force_eV_per_A": 0.078}, "notes_on_the_results": {"warnings": ["In r²SCAN's narrower gaps the two crystals' bands overlap, so charge that passes between them may make the offsets too small."]}, "run_times": ["structure search with the learned potential PET-MAD and D3 (197 atoms): 729 s on 16 vCPUs (AMD EPYC).", "r²SCAN+rVV10 potentials and edges of a bulk crystal in our DFT code, 2 runs (4 to 5 atoms): 5 s each on 16 vCPUs (AMD EPYC, Intel Xeon).", "HSE06 band edges of a bulk crystal in our DFT code, 2 runs (4 to 5 atoms): 6 to 23 s each on 16 vCPUs (AMD EPYC, Intel Xeon).", "r²SCAN+rVV10 relaxation of a slab in our DFT code, 3 runs (72 to 197 atoms): 107 to 694 s each on 16 vCPUs (AMD EPYC, Intel Xeon).", "r²SCAN+rVV10 single point of a slab in our DFT code (197 atoms): 153 s on 60 vCPUs (AMD EPYC).", "r²SCAN+rVV10 single point of a slab in our DFT code, 2 runs (72 to 125 atoms): 88 to 148 s each on 16 vCPUs (Intel Xeon)."]}